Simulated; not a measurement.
{"material": "R-3m Ba₂NF(0001) on P-3m1 SrMg₂N₂(0001)", "family": "junctions of semiconductors and insulators", "design": {"substrate": "SrMg2N2", "film": "Ba2NF", "fit": 1}, "method": "One abrupt interface between two stoichiometric slabs in vacuum, at 0 K, with the film strained to the substrate. Indices are on the axes of each space group's standard setting. Each crystal was relaxed beforehand in r²SCAN+rVV10 in VASP. The learned potential PET-MAD ranked its faces and endings, and with D3 chose the arrangement, and but for magnetic metals and some other magnets set the film's thinning and inner displacements and each slab's far face, which DFT holds as they are. r²SCAN+rVV10 in our DFT code (PAW, 480 eV, dipole correction) relaxed up to 6 Å on each side of the interface, and the same atoms of each slab alone, for up to three pairs of endings. The values are those of the pair with the highest work of separation less the cost of its two cuts, which is the potential's less what the bare slabs gain in DFT. Band edges are those of the unstrained bulk crystals in HSE06, plus any spin–orbit shift from r²SCAN in VASP, lined up by the atoms' potentials in each slab's middle, and followed to the interface along any field there.", "check_against_measurements": {"summary": "The valence offsets were compared with published measurements on 103 pairs, whatever face was measured, and the conduction offsets on 40, many of them derived from measured gaps. They were 0.91 and 0.93 eV off (root mean square). Half of the valence offsets were within 0.38 eV, but 19 missed by over 1 eV, and the worst by 3.9 eV. Sorted afterwards, those with a face that is said to be made neutral by a partly filled plane, or with a warning of a field, did no better than predicting no change, and those with a gap of over 6 eV were about 1.2 eV off. The work and the dipole are unchecked. About a fifth of the library was added after this comparison: most of its magnets, ordered alloys and semimetals, every crystal of over 24 atoms, and those with Pr, Nd or a noble gas.", "properties": {"valence offset": {"bar": "missed, with a mean error in a change of 0.92 eV, against a bar of 0.35 and 1.76 for predicting no change", "least_change_taken_as_resolved": "0.95 eV"}, "conduction offset": {"bar": "missed, with a mean error in a change of 0.70 eV, against a bar of 0.35 and 1.42 for predicting no change", "least_change_taken_as_resolved": "0.95 eV"}}}, "known_limit": "Our DFT code often warns that a k-mesh, which is shifted off Γ, lacks the crystal's symmetry. For 107 bulk crystals with that warning, the HSE06 gaps were within 0.1 eV of VASP's. Its effect on the slabs is untested.", "warnings": ["Nothing tests how far the two crystals would react in time, or whether this interface could be grown. Other faces, endings or oxygen contents can give very different values."], "caution": "Some of these results are doubtful; see the notes after them.", "substrate": {"formula": "SrMg2N2", "space_group": "P-3m1", "lattice_lengths_A": [3.603, 3.603, 6.334], "face": "(0001)", "cells_in_the_ending": 1, "outer_planes_before_relaxing": "Mg, N at 0.6 Å, Sr at 2.3 Å", "on_the_relaxed_bare_face": "each element's outermost atom lies at a depth of 0.0 Å for Mg, 0.6 Å for N and 2.3 Å for Sr", "hse06_gap_eV": 2.95, "r2scan_rvv10_gap_without_spin_orbit_coupling_eV": 2.42, "spin_orbit_coupling_included": true, "bare_ionisation_energy_eV": 3.94, "bare_electron_affinity_eV": 1.0}, "film": {"formula": "Ba2NF", "space_group": "R-3m", "lattice_lengths_A": [3.977, 3.977, 19.709], "face": "(0001)", "cells_in_the_ending": 2, "outer_planes_before_relaxing": "F, Ba₂ at 1.8 Å", "on_the_relaxed_bare_face": "each element's outermost atom lies at a depth of 0.0 Å for F, 1.1 Å for Ba and 2.6 Å for N", "note": "The lattice lengths are the unstrained crystal's, and the bare levels the strained film's.", "hse06_gap_eV": 1.84, "r2scan_rvv10_gap_without_spin_orbit_coupling_eV": 1.1, "spin_orbit_coupling_included": true, "bare_ionisation_energy_eV": 3.09, "bare_electron_affinity_eV": 1.26}, "fit": "6 cells of Ba₂NF(0001) on 8 of SrMg₂N₂(0001), with [1-100] along [11-20], in 89.9 Å² and 216 atoms; the film is strained by +4.6% and +4.6% in the plane and −6.7% along its normal", "values": {"valence_offset_eV": 0.08, "conduction_offset_eV": -1.03, "work_of_separation_J_per_m2": 0.59, "shortest_distance_across_A": 1.95, "interface_dipole_eV": -0.77, "alignment": "between types I and II, as the two valence edges are nearly level"}, "standard_errors": {}, "definitions": {"valence_offset_eV": "The film's valence edge less the substrate's.", "conduction_offset_eV": "The film's conduction edge less the substrate's.", "work_of_separation_J_per_m2": "The energy to part the interface into two relaxed slabs, with the film still strained.", "shortest_distance_across_A": "The shortest distance between an atom of the substrate and one of the film.", "interface_dipole_eV": "How far joining raises the film's levels against the substrate's, from where a common vacuum level puts them."}, "search": ["the learned potential PET-MAD, with D3's dispersion, relaxed 32 placings, and has a work of separation of 0.65 J/m² for this one", "SrMg₂N₂ ends, before relaxing and in one cell of its face, in Mg, N at 0.6 Å, Sr at 2.3 Å", "Ba₂NF(0001) is made neutral by a partly filled outer plane, and ends, before relaxing and in 2 cells of its face, in F, Ba₂ at 1.8 Å"], "other_endings": [], "bonding": "shortest distance across 1.95 Å (F–Mg, the film's atom first); contacts within 1.17 times their covalent radii and 0.7 Å of both atoms' shortest: F–Mg 3.3 per nm² at 1.95–2.00 Å, Ba–Mg 8.9 per nm² at 3.48–4.15 Å", "structure": {"cell_A": [[7.205, 0.0, 0.0], [0.0, 12.48, 0.0], [0.0, 0.0, 57.6]], "symbols": "Mg N Sr N Mg Mg N Sr N Mg Mg N Sr N Mg Mg N Sr N Mg Mg N Sr N Mg Mg N Sr N Mg Mg N Sr N Mg Mg N Sr N Mg Mg N Sr N Mg Mg N Sr N Mg Mg N Sr N Mg Mg N Sr N Mg Mg N Sr N Mg Mg N Sr N Mg Mg N Sr N Mg Mg N Sr N Mg Mg N Sr N Mg Mg N Sr N Mg Mg N Sr N Mg Mg N Sr N Mg Mg N Sr N Mg Mg N Sr N Mg Mg N Sr N Mg Mg N Sr N Mg F Ba Ba N N Ba Ba F F Ba Ba N N Ba Ba F F Ba Ba N N Ba Ba F F Ba Ba N N Ba Ba F F Ba Ba N N Ba Ba F F Ba Ba N N Ba Ba F F Ba Ba N N Ba Ba F F Ba Ba N N Ba Ba F F Ba Ba N N Ba Ba F F Ba Ba N N Ba Ba F F Ba Ba N N Ba Ba F F Ba Ba N N Ba Ba F", "substrate_atoms": 120, "positions_from_the_learned_potential_A": [[1.8, 1.04, 6.95], [7.21, 2.08, 7.54], [0.01, 0.01, 9.31], [1.8, 1.04, 11.1], [-0.0, 2.08, 11.65], [1.8, 1.04, 13.3], [-0.0, 2.08, 13.86], [0.0, 0.0, 15.64], [1.8, 1.04, 17.42], [-0.0, 2.08, 17.98], [1.81, 1.05, 19.62], [0.01, 2.07, 20.17], [0.02, 0.0, 21.9], [1.79, 1.02, 23.75], [0.0, 2.05, 24.26], [5.4, 1.04, 6.95], [3.6, 2.08, 7.54], [3.61, 0.01, 9.31], [5.41, 1.04, 11.1], [3.6, 2.08, 11.65], [5.4, 1.04, 13.3], [3.6, 2.08, 13.86], [3.6, 0.0, 15.64], [5.4, 1.04, 17.42], [3.6, 2.08, 17.98], [5.4, 1.06, 19.63], [3.6, 2.08, 20.17], [3.6, 0.03, 21.93], [5.44, 1.03, 23.62], [3.63, 2.01, 24.4], [3.6, 4.16, 6.95], [1.8, 5.2, 7.54], [1.81, 3.13, 9.31], [3.6, 4.16, 11.1], [1.8, 5.2, 11.65], [3.6, 4.16, 13.3], [1.8, 5.2, 13.86], [1.8, 3.12, 15.64], [3.6, 4.16, 17.42], [1.8, 5.2, 17.98], [3.6, 4.17, 19.65], [1.79, 5.2, 20.2], [1.82, 3.1, 21.98], [3.56, 4.13, 23.65], [1.79, 5.17, 24.27], [1.8, 7.28, 6.95], [7.21, 8.32, 7.54], [0.01, 6.25, 9.31], [1.8, 7.28, 11.1], [-0.0, 8.32, 11.65], [1.8, 7.28, 13.3], [-0.0, 8.32, 13.86], [-0.0, 6.24, 15.64], [1.8, 7.28, 17.42], [-0.0, 8.32, 17.98], [1.8, 7.27, 19.65], [7.2, 8.32, 20.2], [7.17, 6.21, 22.01], [1.82, 7.29, 23.84], [0.0, 8.31, 24.31], [7.2, 4.16, 6.95], [5.4, 5.2, 7.54], [5.41, 3.13, 9.31], [0.0, 4.16, 11.1], [5.4, 5.2, 11.65], [7.21, 4.16, 13.3], [5.4, 5.2, 13.86], [5.4, 3.12, 15.64], [7.21, 4.16, 17.42], [5.4, 5.2, 17.98], [7.2, 4.16, 19.65], [5.41, 5.2, 20.19], [5.38, 3.14, 22.02], [7.17, 4.14, 23.84], [5.3, 5.19, 24.47], [5.4, 7.28, 6.95], [3.6, 8.32, 7.54], [3.61, 6.25, 9.31], [5.41, 7.28, 11.1], [3.6, 8.32, 11.65], [5.4, 7.28, 13.3], [3.6, 8.32, 13.86], [3.6, 6.24, 15.64], [5.4, 7.28, 17.42], [3.6, 8.32, 17.98], [5.4, 7.27, 19.64], [3.6, 8.32, 20.19], [3.61, 6.26, 22.05], [5.42, 7.29, 23.75], [3.69, 8.42, 24.46], [3.6, 10.4, 6.95], [1.8, 11.44, 7.54], [1.81, 9.37, 9.31], [3.6, 10.4, 11.1], [1.8, 11.44, 11.65], [3.6, 10.4, 13.3], [1.8, 11.44, 13.86], [1.8, 9.36, 15.64], [3.6, 10.4, 17.42], [1.8, 11.44, 17.98], [3.6, 10.4, 19.63], [1.8, 11.44, 20.17], [1.84, 9.34, 22.0], [3.61, 10.45, 23.63], [1.82, 11.45, 24.26], [7.2, 10.4, 6.95], [5.4, 11.44, 7.54], [5.41, 9.37, 9.31], [0.0, 10.4, 11.1], [5.4, 11.44, 11.65], [7.21, 10.4, 13.3], [5.4, 11.44, 13.86], [5.4, 9.36, 15.64], [7.21, 10.4, 17.42], [5.4, 11.44, 17.98], [0.01, 10.39, 19.63], [5.41, 11.44, 20.17], [5.4, 9.34, 21.96], [0.01, 10.39, 23.81], [5.41, 11.47, 24.18], [5.5, 3.07, 50.65], [0.58, 3.07, 49.37], [4.42, 0.99, 49.51], [6.67, 0.99, 48.03], [3.08, 3.06, 47.8], [1.92, 0.99, 46.5], [5.4, 3.07, 46.52], [4.27, 0.99, 44.69], [0.67, 3.07, 44.69], [6.67, 0.99, 43.07], [3.07, 3.07, 43.07], [5.47, 3.06, 41.63], [1.87, 0.98, 41.63], [0.66, 3.07, 40.19], [4.27, 0.99, 40.19], [3.07, 3.07, 38.56], [6.67, 0.99, 38.56], [5.47, 3.07, 36.94], [1.87, 0.99, 36.94], [4.27, 0.98, 35.5], [0.67, 3.06, 35.5], [6.67, 0.99, 34.06], [3.07, 3.07, 34.06], [1.87, 0.99, 32.43], [5.47, 3.07, 32.43], [4.33, 0.97, 30.63], [0.68, 3.04, 30.67], [3.03, 11.32, 29.0], [6.62, 0.97, 29.28], [5.33, 11.28, 27.66], [1.91, 0.94, 27.78], [3.91, 1.54, 26.27], [5.5, 7.23, 50.65], [0.58, 7.23, 49.37], [4.42, 5.15, 49.51], [6.67, 5.15, 48.03], [3.08, 7.22, 47.8], [1.92, 5.15, 46.5], [5.4, 7.23, 46.52], [4.27, 5.15, 44.69], [0.67, 7.23, 44.69], [6.67, 5.15, 43.07], [3.07, 7.23, 43.07], [5.47, 7.22, 41.63], [1.87, 5.14, 41.63], [0.66, 7.23, 40.19], [4.27, 5.15, 40.19], [3.07, 7.23, 38.56], [6.67, 5.15, 38.56], [5.47, 7.23, 36.94], [1.87, 5.15, 36.94], [4.27, 5.14, 35.5], [0.67, 7.22, 35.5], [6.67, 5.15, 34.06], [3.07, 7.23, 34.06], [1.87, 5.15, 32.43], [5.47, 7.23, 32.43], [4.38, 5.12, 30.67], [0.71, 7.13, 30.68], [3.11, 3.09, 29.2], [6.8, 5.16, 29.39], [5.46, 3.02, 27.73], [2.06, 5.08, 27.78], [4.71, 5.16, 26.36], [5.5, 11.39, 50.65], [0.58, 11.39, 49.37], [4.42, 9.31, 49.51], [6.67, 9.31, 48.03], [3.08, 11.38, 47.8], [1.92, 9.31, 46.5], [5.4, 11.39, 46.52], [4.27, 9.31, 44.69], [0.67, 11.39, 44.69], [6.67, 9.31, 43.07], [3.07, 11.39, 43.07], [5.47, 11.38, 41.63], [1.87, 9.3, 41.63], [0.66, 11.39, 40.19], [4.27, 9.31, 40.19], [3.07, 11.39, 38.56], [6.67, 9.31, 38.56], [5.47, 11.39, 36.94], [1.87, 9.31, 36.94], [4.27, 9.3, 35.5], [0.67, 11.38, 35.5], [6.67, 9.31, 34.06], [3.07, 11.39, 34.06], [1.87, 9.31, 32.43], [5.47, 11.39, 32.43], [4.28, 9.28, 30.64], [0.59, 11.36, 30.61], [3.09, 7.15, 29.18], [6.53, 9.46, 29.18], [5.44, 7.23, 27.74], [1.88, 9.25, 27.75], [4.05, 8.96, 26.33]], "relaxed_positions_A": [[1.8, 1.04, 6.95], [7.21, 2.08, 7.54], [0.01, 0.01, 9.31], [1.8, 1.04, 11.1], [0.0, 2.08, 11.65], [1.8, 1.04, 13.3], [0.0, 2.08, 13.86], [0.0, 0.0, 15.64], [1.8, 1.04, 17.42], [0.0, 2.08, 17.98], [1.8, 1.05, 19.62], [0.0, 2.07, 20.19], [0.01, 0.01, 21.9], [1.79, 1.03, 23.75], [-0.0, 2.05, 24.27], [5.4, 1.04, 6.95], [3.6, 2.08, 7.54], [3.61, 0.01, 9.31], [5.41, 1.04, 11.1], [3.6, 2.08, 11.65], [5.4, 1.04, 13.3], [3.6, 2.08, 13.86], [3.6, 0.0, 15.64], [5.4, 1.04, 17.42], [3.6, 2.08, 17.98], [5.4, 1.06, 19.64], [3.6, 2.09, 20.19], [3.6, 0.03, 21.94], [5.44, 1.03, 23.63], [3.61, 2.03, 24.41], [3.6, 4.16, 6.95], [1.8, 5.2, 7.54], [1.81, 3.13, 9.31], [3.6, 4.16, 11.1], [1.8, 5.2, 11.65], [3.6, 4.16, 13.3], [1.8, 5.2, 13.86], [1.8, 3.12, 15.64], [3.6, 4.16, 17.42], [1.8, 5.2, 17.98], [3.6, 4.17, 19.66], [1.79, 5.2, 20.22], [1.82, 3.1, 21.97], [3.55, 4.14, 23.65], [1.78, 5.18, 24.27], [1.8, 7.28, 6.95], [7.21, 8.32, 7.54], [0.01, 6.25, 9.31], [1.8, 7.28, 11.1], [0.0, 8.32, 11.65], [1.8, 7.28, 13.3], [0.0, 8.32, 13.86], [0.0, 6.24, 15.64], [1.8, 7.28, 17.42], [0.0, 8.32, 17.98], [1.8, 7.27, 19.66], [7.2, 8.32, 20.22], [7.16, 6.21, 22.01], [1.82, 7.3, 23.85], [-0.01, 8.31, 24.31], [7.2, 4.16, 6.95], [5.4, 5.2, 7.54], [5.41, 3.13, 9.31], [0.0, 4.16, 11.1], [5.4, 5.2, 11.65], [7.21, 4.16, 13.3], [5.4, 5.2, 13.86], [5.4, 3.12, 15.64], [7.21, 4.16, 17.42], [5.4, 5.2, 17.98], [7.2, 4.16, 19.65], [5.41, 5.21, 20.21], [5.37, 3.14, 22.03], [7.17, 4.15, 23.84], [5.28, 5.2, 24.48], [5.4, 7.28, 6.95], [3.6, 8.32, 7.54], [3.61, 6.25, 9.31], [5.41, 7.28, 11.1], [3.6, 8.32, 11.65], [5.4, 7.28, 13.3], [3.6, 8.32, 13.86], [3.6, 6.24, 15.64], [5.4, 7.28, 17.42], [3.6, 8.32, 17.98], [5.4, 7.27, 19.64], [3.6, 8.32, 20.21], [3.61, 6.26, 22.04], [5.42, 7.29, 23.75], [3.69, 8.42, 24.47], [3.6, 10.4, 6.95], [1.8, 11.44, 7.54], [1.81, 9.37, 9.31], [3.6, 10.4, 11.1], [1.8, 11.44, 11.65], [3.6, 10.4, 13.3], [1.8, 11.44, 13.86], [1.8, 9.36, 15.64], [3.6, 10.4, 17.42], [1.8, 11.44, 17.98], [3.6, 10.4, 19.64], [1.8, 11.44, 20.19], [1.83, 9.34, 21.99], [3.6, 10.46, 23.64], [1.81, 11.46, 24.26], [7.2, 10.4, 6.95], [5.4, 11.44, 7.54], [5.41, 9.37, 9.31], [0.0, 10.4, 11.1], [5.4, 11.44, 11.65], [7.21, 10.4, 13.3], [5.4, 11.44, 13.86], [5.4, 9.36, 15.64], [7.21, 10.4, 17.42], [5.4, 11.44, 17.98], [0.0, 10.39, 19.64], [5.41, 11.44, 20.2], [5.39, 9.34, 21.96], [0.0, 10.39, 23.8], [5.4, 11.48, 24.19], [5.52, 3.06, 50.54], [0.6, 3.05, 49.26], [4.44, 0.98, 49.4], [6.7, 0.98, 47.93], [3.1, 3.05, 47.7], [1.94, 0.97, 46.39], [5.42, 3.06, 46.41], [4.29, 0.97, 44.59], [0.69, 3.05, 44.59], [6.69, 0.97, 42.97], [3.09, 3.05, 42.97], [5.49, 3.05, 41.53], [1.89, 0.97, 41.53], [0.68, 3.05, 40.09], [4.29, 0.97, 40.09], [3.09, 3.05, 38.46], [6.69, 0.97, 38.46], [5.49, 3.05, 36.84], [1.89, 0.97, 36.84], [4.29, 0.97, 35.39], [0.69, 3.05, 35.39], [6.69, 0.97, 33.96], [3.09, 3.05, 33.96], [1.89, 0.97, 32.33], [5.49, 3.05, 32.33], [4.34, 0.96, 30.62], [0.71, 3.04, 30.66], [3.06, 11.32, 29.05], [6.64, 0.95, 29.25], [5.37, 11.27, 27.66], [1.91, 0.94, 27.77], [3.87, 1.64, 26.3], [5.52, 7.22, 50.54], [0.6, 7.21, 49.26], [4.44, 5.14, 49.4], [6.7, 5.14, 47.93], [3.1, 7.21, 47.7], [1.94, 5.13, 46.39], [5.42, 7.22, 46.41], [4.29, 5.13, 44.59], [0.69, 7.21, 44.59], [6.69, 5.13, 42.97], [3.09, 7.21, 42.97], [5.49, 7.21, 41.53], [1.89, 5.13, 41.53], [0.68, 7.21, 40.09], [4.29, 5.13, 40.09], [3.09, 7.21, 38.46], [6.69, 5.13, 38.46], [5.49, 7.21, 36.84], [1.89, 5.13, 36.84], [4.29, 5.13, 35.39], [0.69, 7.21, 35.39], [6.69, 5.13, 33.96], [3.09, 7.21, 33.96], [1.89, 5.13, 32.33], [5.49, 7.21, 32.33], [4.39, 5.1, 30.68], [0.72, 7.12, 30.67], [3.12, 3.1, 29.25], [6.79, 5.15, 29.36], [5.52, 3.03, 27.72], [2.09, 5.08, 27.78], [4.69, 5.16, 26.39], [5.52, 11.38, 50.54], [0.6, 11.37, 49.26], [4.44, 9.3, 49.4], [6.7, 9.3, 47.93], [3.1, 11.37, 47.7], [1.94, 9.29, 46.39], [5.42, 11.38, 46.41], [4.29, 9.29, 44.59], [0.69, 11.37, 44.59], [6.69, 9.29, 42.97], [3.09, 11.37, 42.97], [5.49, 11.37, 41.53], [1.89, 9.29, 41.53], [0.68, 11.37, 40.09], [4.29, 9.29, 40.09], [3.09, 11.37, 38.46], [6.69, 9.29, 38.46], [5.49, 11.37, 36.84], [1.89, 9.29, 36.84], [4.29, 9.29, 35.39], [0.69, 11.37, 35.39], [6.69, 9.29, 33.96], [3.09, 11.37, 33.96], [1.89, 9.29, 32.33], [5.49, 11.37, 32.33], [4.31, 9.27, 30.65], [0.62, 11.35, 30.61], [3.07, 7.16, 29.18], [6.55, 9.43, 29.19], [5.49, 7.22, 27.73], [1.91, 9.23, 27.76], [4.07, 8.94, 26.36]], "largest_force_eV_per_A": 0.049}, "notes_on_the_results": {"warnings": ["Alone, the slab of Ba₂NF has states deep in its gap, as a face that isn't fully reconstructed does. Its bare levels, the dipole and the work may therefore be far from a real surface's, and so may the line-up where the crystals hardly bond."]}, "run_times": ["structure search with the learned potential PET-MAD and D3 (216 atoms): 337 s on 16 vCPUs (AMD EPYC).", "r²SCAN+rVV10 potentials and edges of a bulk crystal in our DFT code, 2 runs (4 to 5 atoms): 5 to 6 s each on 16 vCPUs (AMD EPYC).", "HSE06 band edges of a bulk crystal in our DFT code, 2 runs (4 to 5 atoms): 5 to 9 s each on 16 vCPUs (AMD EPYC, Intel Xeon).", "r²SCAN+rVV10 relaxation of a slab in our DFT code, 3 runs (96 to 216 atoms): 76 to 569 s each on 16 vCPUs (AMD EPYC, Intel Xeon).", "r²SCAN+rVV10 single point of a slab in our DFT code, 3 runs (96 to 216 atoms): 65 to 505 s each on 16 vCPUs (AMD EPYC, Intel Xeon)."]}